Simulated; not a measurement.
{"formula": "LaPd6Si6", "space_group": "Ibam", "property": "plasma frequency and Fermi velocity", "method": {"name": "r²SCAN", "program": "The DFT code and BoltzTraP2 26.3.1", "known_error": "In our tests on 28 metals, its plasma frequencies missed the measured ones by 13% in the median and were mostly too high, most of all in the magnets Fe and FeSn, at 1.7 and 2.6 times the measured."}, "notes": ["BoltzTraP2 interpolated the bands from 621 irreducible k-points. The sums over the Fermi surface are at 300 K, without spin–orbit coupling. The plasma frequency is Drude's, unscreened. All electrons are taken to have one mean free path λ, which isn't calculated. Correlations that make electrons heavier are left out."], "values": {"plasma_frequency_eV": 2.84, "rms_fermi_velocity_1e5_m_per_s": 4.36, "resistivity_times_mean_free_path_1e-16_ohm_m2": 28.8, "lowest_plasma_frequency_eV": 2.33, "highest_plasma_frequency_eV": 3.15, "resistivity_times_mean_free_path_along_best_axis_1e-16_ohm_m2": 24.3, "resistivity_times_mean_free_path_along_worst_axis_1e-16_ohm_m2": 38.6}, "structure": {"cell": {"a": 8.144, "b": 8.293, "c": 12.053}, "sites": [["La", "4a", 0, 0, 0.25], ["Pd", "8j", 0.1785, 0.032, 0], ["Pd", "16k", 0.1367, 0.3598, 0.3214], ["Si", "8j", 0.0599, 0.7666, 0], ["Si", "16k", 0.165, 0.3408, 0.1174]], "relaxed_in": "r²SCAN", "starting_structure": "a guess, made by putting other elements into another crystal's structure, and relaxing or resizing it with learned potentials"}, "ground_state": {"method": "r²SCAN", "program": "dft", "energy_above_hull_meV_per_atom": 0, "magnetic_order": "none"}, "notes_on_the_results": {"notes": ["The plasma frequency is 3.15 eV along a, 2.98 along b and 2.33 along c, with a root mean square of 2.84. On their own k-mesh, these sums have 0.25 states per eV and atom at the Fermi level.", "The resistivity times λ is 24.3 × 10⁻¹⁶ Ω m² along a, 26.8 along b and 38.6 along c, with a harmonic mean of 28.8."]}, "run_times": {"this_property": ["r²SCAN single point with band energies, 7 runs (26 atoms, 5×5×5 k-mesh): from 12 s (bands at 40 k-points) to 1.9 min (bands at 621 k-points) on 16 vCPUs, summing to 7.4 min.", "BoltzTraP2, band interpolation and Boltzmann transport, 4 runs (26 atoms, 6 bands): from 2 s (40 irreducible k-points) to 3 s (621 irreducible k-points) on 4 vCPUs (Intel Xeon), summing to 10 s.", "Together these used 2.0 vCPU-hours."]}}